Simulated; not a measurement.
{"formula": "Bi14O16(SeO4)5", "space_group": "C2", "property": "effective masses", "method": {"name": "r²SCAN without spin–orbit coupling or phonons, as the bare bands' conductivity masses, averaged over each edge's carriers at 300 K", "program": "The DFT code and BoltzTraP2 26.3.1"}, "notes": ["A carrier's mass is the harmonic mean over directions.", "The distance to the next band is the least at one k-point, among the states within 0.1 eV of the edge.", "Spin–orbit coupling on its heavy atoms can change the masses markedly.", "Coordinates of k are in the reciprocal axes of the conventional cell.", "The remaining notes are on the crystal's structure and ground state.", "With spin–orbit coupling a gap in r²SCAN is usually too narrow, so it needn't be nearer the real one than the gap without."], "caution": "Some of these results are doubtful; see the notes after them.", "values": {"electron_mass_mₑ": 0.94, "electron_masses_by_direction_mₑ": {"along b": 0.51, "at 27° from the normal to the ab plane": 1.3, "at 14° from [10−1]": 2.2}, "electron_density_of_states_mass_mₑ": 1.0, "effective_density_of_conduction_states_at_300_K_per_cm3": 2.6e+19, "conduction_bottom_at": "zone-boundary point k = (1, 0, −0.5)", "distance_to_the_next_conduction_band_eV": 0.12, "hole_mass_mₑ": 8.0, "hole_masses_by_direction_mₑ": {"along b": 6.6, "at 21° from the normal to the ab plane": 7.9, "at 9° from [10−1]": 10}, "hole_density_of_states_mass_mₑ": 8.4, "effective_density_of_valence_states_at_300_K_per_cm3": 6.1e+20, "valence_top_at": "near k = (0.19, 0, −0.37)", "distance_to_the_next_valence_band_eV": 0.0}, "structure": {"cell": {"a": 35.095, "b": 5.72, "c": 8.316, "beta": 101.44}, "sites": [["Bi", "4c", 0.0262, 0.0028, 0.3217], ["Bi", "4c", 0.0513, 0.499, 0.6129], ["Bi", "4c", 0.1021, 0.4945, 0.2621], ["Bi", "4c", 0.1314, 0.9895, 0.5538], ["Bi", "4c", 0.1788, 0.0031, 0.2172], ["Bi", "4c", 0.2107, 0.5707, 0.5323], ["Bi", "4c", 0.2441, 0, 0.8178], ["Se", "2a", 0, 0.4949, 0], ["Se", "4c", 0.0796, 0.0038, 0.938], ["Se", "4c", 0.1682, 0.5238, 0.893], ["O", "2b", 0, 0.2317, 0.5], ["O", "2b", 0, 0.7249, 0.5], ["O", "4c", 0.0132, 0.3366, 0.8538], ["O", "4c", 0.0356, 0.6575, 0.1016], ["O", "4c", 0.0443, 0.8658, 0.8116], ["O", "4c", 0.0669, 0.1319, 0.0991], ["O", "4c", 0.0732, 0.2731, 0.4307], ["O", "4c", 0.0778, 0.7592, 0.4444], ["O", "4c", 0.0967, 0.1939, 0.823], ["O", "4c", 0.1139, 0.8183, 0.0203], ["O", "4c", 0.1344, 0.5819, 0.7304], ["O", "4c", 0.1479, 0.2227, 0.3695], ["O", "4c", 0.1519, 0.7395, 0.3828], ["O", "4c", 0.1575, 0.4089, 0.0602], ["O", "4c", 0.1938, 0.7643, 0.9525], ["O", "4c", 0.1997, 0.9244, 0.6181], ["O", "4c", 0.1992, 0.3426, 0.8296], ["O", "4c", 0.2295, 0.7376, 0.3308], ["O", "4c", 0.232, 0.2197, 0.3066]], "relaxed_in": "r²SCAN", "starting_structure": "a guess, made by putting other elements into another crystal's structure, and relaxing or resizing it with learned potentials"}, "ground_state": {"method": "r²SCAN", "program": "dft", "energy_above_hull_meV_per_atom": 0, "magnetic_order": "none"}, "notes_on_the_results": {"notes": ["The valence band comes within 0.02 eV of its top at the zone-boundary point k = (1, 0, −0.5) too.", "The remaining notes are on the crystal's structure and ground state.", "The ground state's band edges weren't searched for again with spin–orbit coupling, so its gap with that may be too wide.", "Without spin–orbit coupling, a wide gap in r²SCAN of an oxide of Bi is typically within about 10% of the measured edge of absorption."], "on_the_method": {"known_error": "We have no test on bands as narrow as its holes', whose masses depend strongly on the functional, and whose real carriers often hop as small polarons."}}, "run_times": {"this_property": ["r²SCAN single point with band energies, 6 runs (55 atoms, 15 k-points): from 18 s (bands at 1 k-point) to 6.2 min (bands at 320 k-points) on 16 vCPUs (AMD EPYC), summing to 19 min.", "BoltzTraP2, band interpolation and Boltzmann transport (55 atoms, 11 bands, 393 irreducible k-points): 5 s on 4 vCPUs (AMD EPYC).", "Together these used 5.1 vCPU-hours."]}}